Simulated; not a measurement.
{"property": "how strain changes a point defect's energies", "host": "bixbyite In2O3", "formula": "In2O3", "defect": "C on a site of O paired with Ti on a site of In", "symbol": "C_O–Ti_In", "method": "Plane-wave PAW DFT, in a supercell of 160 sites with one k-point away from Γ, Gaussian smearing of 0.01 eV and no symmetry, at 0 K and without vibrations, dispersion or spin–orbit coupling. Each charge starts from its own lowest site, structure and spin, which a search of many sites, rebonded shapes and random moves had found in r²SCAN and HSE06, without strain and with an older build. HSE06 relaxed the atoms to 0.005 eV/Å without strain, and to 0.01 at each strain of the series. DD-r²SCAN and r²SCAN each moved the atoms again, without strain. Each method has its own lattice and elastic constants, and its cutoff's middle is 510 eV in HSE06, 570 eV in DD-r²SCAN and 570 eV in r²SCAN. DD-r²SCAN is a dielectric-dependent global hybrid on r²SCAN, whose 23.2% of exact exchange is the inverse of r²SCAN's optical permittivity. Each relaxed cell was searched for lower electronic states, with an open shell's net spin held. A strained one starts from the unstrained structure and magnetic order, so another form may come lower under strain. Dipoles come from the stress less the perfect supercell's, averaged over the defect's own symmetry. Charged formation energies have Kumagai and Oba's correction, with r²SCAN's static permittivity and its slope in the strain. Their dipoles take the band edge's own slope, in place of the program's estimated offset.", "known_error": "Against measurements, and as a share of their mean size, HSE06 missed the volumes of 12 dopants in Si, Ge, GaAs and diamond by 20% on average, the pressure shifts of 16 levels in Si, Ge, GaAs and InP by 19%, and the traceless dipoles of 6 defects in Si and diamond by 26%, with every clear sign right. Most of those levels' shifts are largely the band's own. No other host was checked, and so no oxide or nitride.", "definitions": "Strain and stress are positive in tension. The conventional cell's a lies along x and its b in the plane of x and y, and tensors are listed as xx, yy, zz, yz, xz and xy. The elastic dipole is minus the formation energy's slope in the strain, with the atoms' chemical potentials fixed. The relaxation volume is that energy's slope in the pressure, where 1 Å³ is 6.24 meV/GPa. It's the crystal's change of volume at a fixed number of sites. An atom's listed neighbours are only its nearest, and may leave out bonds that are over about a tenth longer. A charged defect's values depend on where its electrons go, and have the Fermi level tied to the valence band's top unless they name the conduction band. Where a strain splits either edge, dipoles and slopes take its mean, while the series takes the highest valence state and the lowest conduction one. Under biaxial strain the crystal is a film on the named plane with a free face, and under uniaxial stress a bar along the named direction with free sides, both by linear elasticity. Planes or directions that are alike in HSE06 are listed apart where another method tells them apart. They may be alike only by chance. Otherwise that method's state has less symmetry, or a slight distortion was averaged away in HSE06, and then which of them is singled out is arbitrary. Slopes are for the printed orientation under each equivalent plane or direction. The series takes at each sign the one that lowers the energy most, as if the defect could turn. Each charge is oriented and turned by itself, so the difference of two charges' printed slopes needn't be a level's. The values hold only for the printed form and its copies under the host's symmetry. Any form on an unlike site or along an unlike bond wasn't strained, though it can lie close in energy and have slopes of the other sign.", "notes": ["By the search it can also take the charge +5 and +7, at which it wasn't strained.", "All the methods share a supercell and k-point that needn't have the host's symmetry. Where an unpaired electron has nearly equal orbitals to choose from, that can pick one or turn the dipole."], "host_crystal": {"space_group": "Ia-3", "a_b_c_Å": {"HSE06": [10.139, 10.139, 10.139], "DD-r²SCAN": [10.079, 10.079, 10.079], "r²SCAN": [10.157, 10.157, 10.157]}, "volume_per_atom_Å3": {"HSE06": 13.03, "DD-r²SCAN": 12.8, "r²SCAN": 13.1}, "bulk_modulus_GPa": {"HSE06": 171, "DD-r²SCAN": 186, "r²SCAN": 169}, "elastic_constants_in_HSE06_GPa": {"C11": 260, "C12": 127, "C44": 67}, "band_gap_eV": {"HSE06": 2.64, "DD-r²SCAN": 3.67, "r²SCAN": 1.67}, "gap_under_pressure_meV_per_GPa": {"HSE06": 37.1, "DD-r²SCAN": 35.6, "r²SCAN": 33.7}, "dipole_to_add_per_unit_charge_for_the_conduction_band_in_HSE06_eV": [6.3, 6.3, 6.3, 0.0, 0.0, 0.0]}, "states": [{"charge": 2, "net_spin_μB": 1, "structure_in_HSE06": {"point_group_within_0.04_Å": "1", "in_words": "One Ti has 5 O at 1.97 to 2.06 Å and 1 C at 1.99 Å, and lies 0.30 Å from a site of In, which in the perfect crystal has 6 neighbours at a mean 2.19 Å. One C has 1 O at 1.36 Å and 1 Ti at 1.99 Å, and lies 0.75 Å from a site of O, which in the perfect crystal has 4 neighbours at a mean 2.18 Å. The host's other largest moves are O by 0.84 Å. The largest moments, in μB, are 0.45 on C and 0.19 on O.", "nearest_atoms_Å": ["C 0.25 0.21 0.94", "Ti -0.25 -0.21 -0.94", "O -0.76 -0.72 0.93", "O 1.17 -1.49 -1.42", "O -1.75 0.98 -1.40", "O 0.89 1.15 -1.81", "O -1.48 -1.68 -1.71"]}, "Bader_charges_and_volumes_in_HSE06": "Ti +2.20 e and 7.7 Å³; C -0.29 e and 12.9 Å³; the perfect host's In +1.97 e and 12.1 Å³; the perfect host's O -1.32 e and 13.6 Å³", "elastic_dipole_eV": {"HSE06": [-0.9, -2.5, 4.8, -0.3, -0.5, -0.9], "DD-r²SCAN": [-1.2, -2.8, 4.9, 0.0, -0.2, -1.0], "r²SCAN": [-0.8, -2.5, 5.0, -0.1, -0.3, -0.8]}, "relaxation_volume_Å3": {"HSE06": 0.4, "DD-r²SCAN": 0.2, "r²SCAN": 0.6}, "relaxation_volume_with_the_Fermi_level_at_the_conduction_band_Å3": {"HSE06": 12.3, "DD-r²SCAN": 11.6, "r²SCAN": 11.4}, "slopes_of_the_formation_energy": {"meV_per_%_of_biaxial_strain": {"(0 0 1)": {"HSE06": 81, "DD-r²SCAN": 90, "r²SCAN": 82}, "(0 1 0)": {"HSE06": -63, "DD-r²SCAN": -65, "r²SCAN": -67}, "(1 0 0)": {"HSE06": -32, "DD-r²SCAN": -33, "r²SCAN": -33}}, "meV_per_%_of_strain_under_uniaxial_stress": {"[1 1 0]": {"HSE06": 39, "DD-r²SCAN": 44, "r²SCAN": 38}, "[1 -1 0]": {"HSE06": 15, "DD-r²SCAN": 18, "r²SCAN": 18}, "[1 0 -1]": {"HSE06": -28, "DD-r²SCAN": -25, "r²SCAN": -26}, "[1 0 1]": {"HSE06": -14, "DD-r²SCAN": -20, "r²SCAN": -19}, "[0 1 -1]": {"HSE06": -14, "DD-r²SCAN": -11, "r²SCAN": -12}, "[0 1 1]": {"HSE06": -7, "DD-r²SCAN": -11, "r²SCAN": -10}}}}, {"charge": 1, "net_spin_μB": 0, "structure_in_HSE06": {"point_group_within_0.1_Å": "1", "in_words": "One Ti has 1 C at 1.93 Å and 5 O at 1.99 to 2.10 Å, and lies 0.20 Å from a site of In, which in the perfect crystal has 6 neighbours at a mean 2.19 Å. One C has 1 O at 1.49 Å, 1 Ti at 1.93 Å and 2 In at 2.29 Å, and lies 0.74 Å from a site of O, which in the perfect crystal has 4 neighbours at a mean 2.18 Å. The host's other largest moves are O by 0.74 Å.", "nearest_atoms_Å": ["C -0.24 -0.22 0.91", "Ti 0.24 0.23 -0.91", "O 0.85 0.79 0.93", "O -0.88 -1.12 -1.85", "O -1.17 1.54 -1.49", "O 1.77 -0.98 -1.48", "O 1.49 1.69 -1.77", "In 0.03 -2.15 2.11", "In -2.11 0.36 2.09"]}, "Bader_charges_and_volumes_in_HSE06": "Ti +2.17 e and 7.8 Å³; C -0.72 e and 13.4 Å³", "elastic_dipole_eV": {"HSE06": [-3.6, -5.6, 0.2, 0.7, 1.4, -2.0], "DD-r²SCAN": [-3.9, -6.0, 0.4, 0.5, 1.3, -2.2], "r²SCAN": [-3.5, -5.5, 0.7, 0.5, 1.2, -1.9]}, "relaxation_volume_Å3": {"HSE06": -2.8, "DD-r²SCAN": -2.7, "r²SCAN": -2.6}, "relaxation_volume_with_the_Fermi_level_at_the_conduction_band_Å3": {"HSE06": 3.1, "DD-r²SCAN": 3.0, "r²SCAN": 2.8}, "slopes_of_the_formation_energy": {"meV_per_%_of_biaxial_strain": {"(0 0 1)": {"HSE06": 95, "DD-r²SCAN": 103, "r²SCAN": 96}, "(0 1 0)": {"HSE06": -21, "DD-r²SCAN": -26, "r²SCAN": -27}, "(1 0 0)": {"HSE06": 19, "DD-r²SCAN": 16, "r²SCAN": 14}}, "meV_per_%_of_strain_under_uniaxial_stress": {"[1 1 0]": {"HSE06": 59, "DD-r²SCAN": 64, "r²SCAN": 58}, "[1 -1 0]": {"HSE06": 5, "DD-r²SCAN": 7, "r²SCAN": 7}, "[1 0 -1]": {"HSE06": 11, "DD-r²SCAN": 8, "r²SCAN": 6}, "[1 0 1]": {"HSE06": -26, "DD-r²SCAN": -26, "r²SCAN": -25}, "[0 1 -1]": {"HSE06": 15, "DD-r²SCAN": 12, "r²SCAN": 11}, "[0 1 1]": {"HSE06": -2, "DD-r²SCAN": -1, "r²SCAN": -1}}}}], "levels": [{"transition": "(+2/+1)", "above_the_valence_band_eV": {"HSE06": 2.39, "DD-r²SCAN": 2.9, "r²SCAN": 1.67}, "growth_of_its_distance_from_the_valence_band_meV_per_GPa": {"HSE06": -20, "DD-r²SCAN": -18, "r²SCAN": -20}, "growth_of_its_distance_from_the_conduction_band_meV_per_GPa": {"HSE06": 57, "DD-r²SCAN": 54, "r²SCAN": 54}}], "agreement_of_the_methods": "Each of the defect's volumes and slopes has 3 methods. Of the 21 that aren't close to zero, they agree on every sign, and their range is a median 10% of the largest size. They agree on the order of the charges' volumes.", "series_in_HSE06": {"hydrostatic_pressure": {"volume_change_%": [-1.5, 0.0, 1.5], "pressure_GPa": [2.66, 0.0, -2.47], "band_gap_eV": [2.734, 2.637, 2.543], "charge_+2": {"change_in_formation_energy_meV": [4, 0, -10], "the_same_at_the_conduction_band_meV": [197, 0, -199], "mean_distance_from_Ti_to_its_5_nearest_O_Å": [1.99, 1.997, 2.004], "mean_distance_from_C_to_its_1_nearest_O_Å": [1.368, 1.365, 1.362]}, "charge_+1": {"change_in_formation_energy_meV": [-48, 0, 42], "the_same_at_the_conduction_band_meV": [48, 0, -53], "mean_distance_from_Ti_to_its_1_nearest_C_Å": [1.923, 1.93, 1.938], "mean_distance_from_C_to_its_1_nearest_O_Å": [1.493, 1.49, 1.487]}, "(+2/+1)_above_the_valence_band_eV": [2.34, 2.392, 2.444]}, "biaxial_strain_on_(0 0 1)_unless_another_is_named": {"strain_%": [-2.0, -1.0, 0.0, 1.0, 2.0], "stress_GPa": [-5.54, -2.7, 0.0, 2.56, 4.99], "volume_change_per_unit_strain": 1.02, "band_gap_eV": [2.72, 2.685, 2.637, 2.558, 2.467], "rise_of_the_valence_top_beyond_its_mean_slope_meV": [38, 15, 0, 13, 33], "charge_+2": {"plane": ["(0 0 1)", "(0 0 1)", null, "(0 1 0)", "(0 1 0)"], "change_in_formation_energy_meV": [-121, -59, 0, -43, -80], "the_same_at_the_conduction_band_meV": [44, 36, 0, -202, -421], "mean_distance_from_Ti_to_its_5_nearest_O_Å": [1.986, 1.992, 1.997, 2.001, 2.005], "mean_distance_from_C_to_its_1_nearest_O_Å": [1.37, 1.368, 1.365, 1.363, 1.36]}, "charge_+1": {"plane": ["(0 0 1)", "(0 0 1)", null, "(0 1 0)", "(0 1 0)"], "change_in_formation_energy_meV": [-176, -85, 0, -12, -24], "the_same_at_the_conduction_band_meV": [-94, -38, 0, -92, -194], "mean_distance_from_Ti_to_its_1_nearest_C_Å": [1.936, 1.933, 1.93, 1.94, 1.95], "mean_distance_from_C_to_its_1_nearest_O_Å": [1.497, 1.494, 1.49, 1.488, 1.484]}, "(+2/+1)_above_the_valence_band_eV": [2.337, 2.366, 2.392, 2.422, 2.449]}, "uniaxial_stress_along_[1 1 0]_unless_another_is_named": {"strain_%": [-1.0, 0.0, 1.0], "stress_GPa": [-1.81, 0.0, 1.74], "volume_change_per_unit_strain": 0.35, "band_gap_eV": [2.654, 2.637, 2.612], "rise_of_the_valence_top_beyond_its_mean_slope_meV": [5, 0, 3], "charge_+2": {"direction": ["[1 1 0]", null, "[1 0 -1]"], "change_in_formation_energy_meV": [-32, 0, -25], "the_same_at_the_conduction_band_meV": [1, 0, -76], "mean_distance_from_Ti_to_its_5_nearest_O_Å": [1.995, 1.997, 1.999], "mean_distance_from_C_to_its_1_nearest_O_Å": [1.366, 1.365, 1.362]}, "charge_+1": {"direction": ["[1 1 0]", null, "[1 0 1]"], "change_in_formation_energy_meV": [-57, 0, -25], "the_same_at_the_conduction_band_meV": [-40, 0, -50], "mean_distance_from_Ti_to_its_1_nearest_C_Å": [1.933, 1.93, 1.929], "mean_distance_from_C_to_its_1_nearest_O_Å": [1.491, 1.49, 1.487]}, "(+2/+1)_above_the_valence_band_eV": [2.367, 2.392, 2.392]}}, "run_times": ["HSE06 relaxation and search for lower states of the perfect supercell, in the DFT code (160 atoms): 33 s on one H200.", "HSE06 relaxation and search for lower states, in the DFT code, 2 runs (160 atoms): 40 to 61 s each on one H100.", "HSE06 relaxations and searches for lower states under strain of the perfect supercell, in the DFT code (160 atoms): 53 s on one H100.", "HSE06 relaxations and searches for lower states under strain of the perfect supercell, in the DFT code, 5 runs (160 atoms): 62 to 116 s each on one H200.", "HSE06 relaxations and searches for lower states under strain, in the DFT code, 2 runs (160 atoms): 243 to 276 s each on one H100.", "DD-r²SCAN relaxation and search for lower states of the perfect supercell, in the DFT code (160 atoms): 50 s on one H100.", "DD-r²SCAN relaxation and search for lower states, in the DFT code, 2 runs (160 atoms): 58 to 70 s each on one H100.", "r²SCAN relaxation and search for lower states of the perfect supercell, in the DFT code (160 atoms): 91 s on 16 vCPUs (AMD EPYC).", "r²SCAN relaxation and search for lower states, in the DFT code, 2 runs (160 atoms): 225 to 263 s each on 16 vCPUs (AMD EPYC)."]}